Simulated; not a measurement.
{"material": "P4/mmm K₂PdCl₄(100) on Pnma BaCu₂S₂(101)", "family": "junctions of semiconductors and insulators", "design": {"substrate": "BaCu2S2", "film": "K2PdCl4", "fit": 1}, "method": "One abrupt interface between two stoichiometric slabs in vacuum, at 0 K, with the film strained to the substrate. Indices are on the axes of each space group's standard setting. Each crystal was relaxed beforehand in r²SCAN+rVV10 in VASP. The learned potential PET-MAD ranked its faces and endings, and with D3 chose the arrangement, and but for magnetic metals and some other magnets set the film's thinning and inner displacements and each slab's far face, which DFT holds as they are. r²SCAN+rVV10 in our DFT code (PAW, 480 eV, dipole correction) relaxed up to 6 Å on each side of the interface, and the same atoms of each slab alone, for up to three pairs of endings. The values are those of the pair with the highest work of separation less the cost of its two cuts, which is the potential's less what the bare slabs gain in DFT. Band edges are those of the unstrained bulk crystals in HSE06, plus any spin–orbit shift from r²SCAN in VASP, lined up by the atoms' potentials in each slab's middle, and followed to the interface along any field there.", "check_against_measurements": {"summary": "The valence offsets were compared with published measurements on 103 pairs, whatever face was measured, and the conduction offsets on 40, many of them derived from measured gaps. They were 0.91 and 0.93 eV off (root mean square). Half of the valence offsets were within 0.38 eV, but 19 missed by over 1 eV, and the worst by 3.9 eV. Sorted afterwards, those with a face that is said to be made neutral by a partly filled plane, or with a warning of a field, did no better than predicting no change, and those with a gap of over 6 eV were about 1.2 eV off. The work and the dipole are unchecked. About a fifth of the library was added after this comparison: most of its magnets, ordered alloys and semimetals, every crystal of over 24 atoms, and those with Pr, Nd or a noble gas.", "properties": {"valence offset": {"bar": "missed, with a mean error in a change of 0.92 eV, against a bar of 0.35 and 1.76 for predicting no change", "least_change_taken_as_resolved": "0.95 eV"}, "conduction offset": {"bar": "missed, with a mean error in a change of 0.70 eV, against a bar of 0.35 and 1.42 for predicting no change", "least_change_taken_as_resolved": "0.95 eV"}}}, "warnings": ["Nothing tests how far the two crystals would react in time, or whether this interface could be grown. Other faces, endings or oxygen contents can give very different values."], "caution": "Some of these results are doubtful; see the notes after them.", "substrate": {"formula": "BaCu2S2", "space_group": "Pnma", "lattice_lengths_A": [9.189, 4.003, 10.32], "face": "(101)", "cells_in_the_ending": 1, "outer_planes_before_relaxing": "S, BaCu at 1.2 Å, CuS at 2.1 Å, S₂ at 3.1 Å", "on_the_relaxed_bare_face": "each element's outermost atom lies at a depth of 0.0 Å for S, 0.7 Å for Cu and 0.9 Å for Ba", "hse06_gap_eV": 2.03, "r2scan_rvv10_gap_without_spin_orbit_coupling_eV": 1.29, "spin_orbit_coupling_included": true, "bare_ionisation_energy_eV": 5.13, "bare_electron_affinity_eV": 3.09}, "film": {"formula": "K2PdCl4", "space_group": "P4/mmm", "lattice_lengths_A": [7.004, 7.004, 4.011], "face": "(100)", "cells_in_the_ending": 2, "outer_planes_before_relaxing": "K, Cl₄ at 1.9 Å", "on_the_relaxed_bare_face": "each element's outermost atom lies at a depth of 0.0 Å for K, 1.5 Å for Cl and 3.1 Å for Pd", "note": "The lattice lengths are the unstrained crystal's, and the bare levels the strained film's.", "hse06_gap_eV": 3.05, "r2scan_rvv10_gap_without_spin_orbit_coupling_eV": 1.65, "spin_orbit_coupling_included": true, "bare_ionisation_energy_eV": 5.41, "bare_electron_affinity_eV": 2.36}, "fit": "4 cells of K₂PdCl₄(100) on 2 of BaCu₂S₂(101), with [001] along [010], in 110.6 Å² and 244 atoms; the film is strained by −0.2% and −1.4% in the plane and +0.5% along its normal", "values": {"valence_offset_eV": -1.55, "conduction_offset_eV": -0.53, "work_of_separation_J_per_m2": 0.49, "shortest_distance_across_A": 2.79, "interface_dipole_eV": -1.27, "alignment": "staggered (type II), with the lower conduction edge in K₂PdCl₄ and the higher valence edge in BaCu₂S₂"}, "standard_errors": {"work_of_separation_J_per_m2": 0.05, "valence_offset_eV": 0.12, "conduction_offset_eV": 0.12, "interface_dipole_eV": 0.12, "shortest_distance_across_A": 0.14}, "definitions": {"valence_offset_eV": "The film's valence edge less the substrate's.", "conduction_offset_eV": "The film's conduction edge less the substrate's.", "work_of_separation_J_per_m2": "The energy to part the interface into two relaxed slabs, with the film still strained.", "shortest_distance_across_A": "The shortest distance between an atom of the substrate and one of the film.", "interface_dipole_eV": "How far joining raises the film's levels against the substrate's, from where a common vacuum level puts them.", "standard_errors": "Rough allowances for tied endings, a field in a slab, charge in r²SCAN's bands or a semimetal's gap on the k-mesh. They aren't statistical, and leave out the method's own error."}, "search": ["the learned potential PET-MAD, with D3's dispersion, relaxed 30 placings of 3 pairs of endings, and has a work of separation of 0.58 J/m² for this one", "BaCu₂S₂ ends, before relaxing and in one cell of its face, in S, BaCu at 1.2 Å, CuS at 2.1 Å, S₂ at 3.1 Å", "K₂PdCl₄(100) is made neutral by a partly filled outer plane, and ends, before relaxing and in 2 cells of its face, in K, Cl₄ at 1.9 Å"], "other_endings": ["in the same DFT with BaCu₂S₂ ending in CuS, S at 0.6 Å, BaCu at 0.9 Å, BaCu at 1.8 Å, which ranks 0.06 J/m² behind: valence offset −1.80 eV, conduction offset −0.78 eV, dipole −1.51 eV and work of separation 0.39 J/m², with a bare ionisation energy of 5.12 eV for BaCu₂S₂ and K–S nearest across (its joined cell's furthest atom, of Ba, moved 2.18 Å; less sure, for a field in a slab, a rearranged joined cell, a rearranged bare slab and the start of a reaction or of mixing)", "in the same DFT with BaCu₂S₂ ending in S₂, BaCu at 0.6 Å, Cu at 1.0 Å, Cu at 1.5 Å, which ranks 0.25 J/m² behind: valence offset −1.78 eV, conduction offset −0.76 eV, dipole −1.20 eV and work of separation 0.20 J/m², with a bare ionisation energy of 4.83 eV for BaCu₂S₂ and K–S nearest across (its joined cell's furthest atom, of K, moved 1.17 Å; less sure, for a field in a slab)", "another pair of endings ties with the first, in this ranking or in the potential's alone, so its values could have come first"], "bonding": "shortest distance across 2.79 Å (K–Cu, the film's atom first); contacts within 1.17 times their covalent radii and 0.7 Å of both atoms' shortest: K–Cu 0.9 per nm² at 2.79 Å, K–S 2.7 per nm² at 3.08–3.46 Å, Cl–Ba 7.2 per nm² at 3.22–3.63 Å", "structure": {"cell_A": [[8.006, 0.0, 0.0], [0.0, 13.818, 0.0], [0.0, 0.0, 64.0]], "symbols": "S Cu Ba Cu S S S Cu Ba Cu Cu Ba Cu S S S Cu S Ba Cu Cu Ba S Cu S S S Cu Ba Cu Cu Ba Cu S S S Cu S Ba Cu Cu Ba S Cu S S S Cu Ba Cu Cu Ba Cu S S S Cu S Ba Cu Cu Ba S Cu S S S Cu Ba Cu Cu Ba Cu S S S Cu Ba Cu S S Cu Ba Cu S S S Cu Ba Cu Cu Ba Cu S S S Cu S Ba Cu Cu Ba S Cu S S S Cu Ba Cu Cu Ba Cu S S S Cu S Ba Cu Cu Ba S Cu S S S Cu Ba Cu Cu Ba Cu S S S Cu S Ba Cu Cu Ba S Cu S S S Cu Ba Cu Cu Ba Cu S S S Cu Ba Cu S K Cl Cl Cl Cl K Pd K Pd Cl Cl Cl Cl K K Cl Cl Cl Cl K Pd K Pd Cl Cl Cl Cl K K Cl Cl Cl Cl K Pd K Pd Cl Cl Cl Cl K K Cl Cl Cl Cl K Pd K Pd Cl Cl Cl Cl K K Cl Cl Cl Cl K Pd K Pd Cl Cl Cl Cl K K Cl Cl Cl Cl K Pd K Pd Cl Cl Cl Cl K", "substrate_atoms": 160, "positions_from_the_learned_potential_A": [[1.0, 4.63, 7.52], [3.0, 5.04, 8.27], [1.0, 7.68, 8.38], [1.0, 11.1, 9.23], [3.0, 9.98, 9.09], [1.0, 13.33, 9.93], [3.0, 6.24, 10.37], [3.0, 0.43, 10.49], [1.0, 3.6, 10.56], [2.99, 8.52, 10.98], [1.0, 6.72, 11.56], [3.0, 11.48, 11.88], [1.0, 0.46, 12.14], [1.0, 9.0, 12.29], [3.0, 1.89, 12.39], [1.0, 5.16, 13.31], [3.0, 3.98, 13.51], [1.0, 12.69, 13.86], [3.0, 7.34, 14.23], [1.0, 10.21, 14.27], [3.0, 12.63, 15.06], [1.0, 1.68, 15.1], [3.0, 10.15, 15.47], [1.0, 5.04, 15.82], [3.0, 3.86, 16.02], [1.0, 7.19, 16.81], [3.0, 0.05, 17.08], [3.0, 8.53, 17.23], [1.0, 11.32, 17.53], [3.0, 2.3, 17.83], [1.0, 0.62, 18.36], [3.0, 5.42, 18.66], [1.0, 8.2, 18.96], [1.0, 2.87, 19.11], [3.0, 9.54, 19.38], [1.0, 12.87, 20.17], [3.0, 11.69, 20.37], [1.0, 6.58, 20.73], [3.0, 1.23, 21.09], [1.0, 4.1, 21.14], [3.0, 6.52, 21.92], [1.0, 9.39, 21.96], [3.0, 4.04, 22.33], [1.0, 12.75, 22.68], [3.0, 11.57, 22.88], [1.0, 1.08, 23.68], [3.0, 7.76, 23.94], [3.0, 2.42, 24.09], [1.0, 5.21, 24.39], [3.0, 10.0, 24.7], [1.0, 8.33, 25.22], [3.0, 13.12, 25.53], [1.0, 2.09, 25.82], [1.0, 10.57, 25.97], [3.0, 3.43, 26.24], [1.0, 6.76, 27.03], [3.0, 5.58, 27.23], [1.0, 0.47, 27.59], [3.0, 8.94, 27.96], [1.0, 11.81, 28.0], [3.0, 0.41, 28.78], [1.0, 3.28, 28.82], [3.0, 11.75, 29.19], [1.0, 6.64, 29.55], [3.0, 5.49, 29.76], [1.0, 8.78, 30.63], [3.0, 1.68, 30.74], [3.0, 10.19, 30.91], [1.02, 13.04, 31.14], [2.97, 3.99, 31.62], [1.13, 2.21, 32.2], [2.99, 7.09, 32.47], [0.98, 10.25, 32.55], [0.96, 4.41, 32.77], [3.0, 11.09, 33.13], [1.04, 0.69, 33.93], [2.99, 13.31, 33.84], [2.98, 2.86, 35.49], [0.98, 5.67, 34.73], [2.98, 6.22, 35.39], [5.0, 4.63, 7.52], [7.0, 5.04, 8.27], [5.0, 7.68, 8.38], [5.0, 11.1, 9.23], [7.0, 9.98, 9.09], [5.01, 13.33, 9.93], [7.01, 6.24, 10.37], [7.01, 0.43, 10.49], [5.0, 3.6, 10.56], [7.0, 8.52, 10.98], [5.0, 6.72, 11.56], [7.0, 11.48, 11.88], [5.0, 0.46, 12.14], [5.0, 9.0, 12.29], [7.01, 1.89, 12.39], [5.0, 5.16, 13.31], [7.01, 3.98, 13.51], [5.0, 12.69, 13.86], [7.01, 7.34, 14.23], [5.0, 10.21, 14.27], [7.01, 12.63, 15.06], [5.0, 1.68, 15.1], [7.01, 10.15, 15.47], [5.0, 5.04, 15.82], [7.01, 3.86, 16.02], [5.0, 7.19, 16.81], [7.01, 0.05, 17.08], [7.01, 8.53, 17.23], [5.0, 11.32, 17.53], [7.01, 2.3, 17.83], [5.0, 0.62, 18.36], [7.01, 5.42, 18.66], [5.0, 8.2, 18.96], [5.0, 2.87, 19.11], [7.01, 9.54, 19.38], [5.0, 12.87, 20.17], [7.01, 11.69, 20.37], [5.0, 6.58, 20.73], [7.01, 1.23, 21.09], [5.0, 4.1, 21.14], [7.01, 6.52, 21.92], [5.0, 9.39, 21.96], [7.01, 4.04, 22.33], [5.0, 12.75, 22.68], [7.01, 11.57, 22.88], [5.0, 1.08, 23.68], [7.01, 7.76, 23.94], [7.01, 2.42, 24.09], [5.0, 5.21, 24.39], [7.01, 10.0, 24.7], [5.0, 8.33, 25.22], [7.01, 13.12, 25.53], [5.0, 2.09, 25.82], [5.0, 10.57, 25.97], [7.01, 3.43, 26.24], [5.0, 6.76, 27.03], [7.01, 5.58, 27.23], [5.0, 0.47, 27.59], [7.01, 8.94, 27.96], [5.0, 11.81, 28.0], [7.01, 0.41, 28.78], [5.0, 3.28, 28.82], [7.01, 11.75, 29.19], [5.0, 6.64, 29.55], [7.01, 5.46, 29.71], [5.0, 8.78, 30.62], [7.03, 1.63, 30.75], [7.01, 10.16, 30.9], [4.99, 13.06, 31.14], [6.98, 3.8, 31.61], [4.74, 2.22, 32.28], [7.0, 6.98, 32.33], [5.02, 10.25, 32.54], [5.01, 4.41, 32.76], [7.0, 11.21, 33.11], [4.95, 0.68, 33.94], [7.0, 13.67, 33.54], [6.98, 3.05, 35.16], [4.97, 5.66, 34.72], [6.98, 6.35, 35.28], [2.96, 2.69, 56.48], [0.96, 7.95, 54.98], [0.97, 4.34, 54.98], [4.95, 7.95, 54.98], [4.96, 4.34, 54.98], [2.96, 6.15, 53.28], [0.95, 2.69, 53.35], [6.97, 6.15, 53.36], [4.98, 2.69, 53.35], [0.95, 4.32, 51.69], [0.95, 7.97, 51.69], [4.98, 4.32, 51.69], [4.98, 7.97, 51.69], [2.96, 2.69, 49.84], [6.97, 2.69, 49.84], [0.96, 7.97, 47.96], [0.96, 4.32, 47.96], [4.96, 7.97, 47.96], [4.96, 4.32, 47.96], [2.96, 6.14, 46.32], [0.96, 2.69, 46.32], [6.97, 6.14, 46.32], [4.96, 2.69, 46.32], [0.96, 4.32, 44.67], [0.96, 7.97, 44.67], [4.96, 4.32, 44.67], [4.96, 7.97, 44.67], [2.96, 2.69, 42.8], [6.97, 2.69, 42.8], [0.98, 7.96, 40.95], [0.96, 4.32, 40.76], [4.95, 7.96, 40.96], [4.98, 4.31, 40.77], [2.97, 6.19, 39.16], [0.93, 2.67, 39.14], [6.97, 6.23, 39.2], [5.01, 2.66, 39.15], [0.9, 4.25, 37.44], [1.01, 8.01, 37.71], [5.05, 4.24, 37.44], [4.91, 8.01, 37.72], [6.97, 12.88, 36.25], [2.96, 9.6, 56.48], [0.96, 1.04, 54.98], [0.97, 11.25, 54.98], [4.95, 1.04, 54.98], [4.96, 11.25, 54.98], [2.96, 13.06, 53.28], [0.95, 9.6, 53.35], [6.97, 13.05, 53.36], [4.98, 9.6, 53.35], [0.95, 11.23, 51.69], [0.95, 1.06, 51.69], [4.98, 11.23, 51.69], [4.98, 1.06, 51.69], [2.96, 9.6, 49.84], [6.97, 9.6, 49.84], [0.96, 1.06, 47.96], [0.96, 11.23, 47.96], [4.96, 1.06, 47.96], [4.96, 11.23, 47.96], [2.96, 13.05, 46.32], [0.96, 9.6, 46.32], [6.97, 13.05, 46.32], [4.96, 9.6, 46.32], [0.96, 11.23, 44.67], [0.96, 1.06, 44.67], [4.96, 11.23, 44.67], [4.96, 1.06, 44.67], [2.96, 9.6, 42.8], [6.97, 9.6, 42.8], [0.99, 1.08, 40.84], [1.0, 11.24, 41.01], [4.92, 1.07, 40.85], [4.92, 11.25, 41.02], [2.96, 12.99, 39.29], [0.99, 9.62, 39.34], [6.96, 12.97, 39.66], [4.95, 9.62, 39.35], [0.95, 11.26, 37.66], [0.94, 1.08, 37.42], [4.99, 11.26, 37.67], [4.97, 1.06, 37.44], [6.96, 9.35, 36.06]], "relaxed_positions_A": [[1.0, 4.63, 7.52], [3.0, 5.04, 8.27], [1.0, 7.68, 8.38], [1.0, 11.1, 9.23], [3.0, 9.98, 9.09], [1.0, 13.33, 9.93], [3.0, 6.24, 10.37], [3.0, 0.43, 10.49], [1.0, 3.6, 10.56], [2.99, 8.52, 10.98], [1.0, 6.72, 11.56], [3.0, 11.48, 11.88], [1.0, 0.46, 12.14], [1.0, 9.0, 12.29], [3.0, 1.89, 12.39], [1.0, 5.16, 13.31], [3.0, 3.98, 13.51], [1.0, 12.69, 13.86], [3.0, 7.34, 14.23], [1.0, 10.21, 14.27], [3.0, 12.63, 15.06], [1.0, 1.68, 15.1], [3.0, 10.15, 15.47], [1.0, 5.04, 15.82], [3.0, 3.86, 16.02], [1.0, 7.19, 16.81], [3.0, 0.05, 17.08], [3.0, 8.53, 17.23], [1.0, 11.32, 17.53], [3.0, 2.3, 17.83], [1.0, 0.62, 18.36], [3.0, 5.42, 18.66], [1.0, 8.2, 18.96], [1.0, 2.87, 19.11], [3.0, 9.54, 19.38], [1.0, 12.87, 20.17], [3.0, 11.69, 20.37], [1.0, 6.58, 20.73], [3.0, 1.23, 21.09], [1.0, 4.1, 21.14], [3.0, 6.52, 21.92], [1.0, 9.39, 21.96], [3.0, 4.04, 22.33], [1.0, 12.75, 22.68], [3.0, 11.57, 22.88], [1.0, 1.08, 23.68], [3.0, 7.76, 23.94], [3.0, 2.42, 24.09], [1.0, 5.21, 24.39], [3.0, 10.0, 24.7], [1.0, 8.33, 25.22], [3.0, 13.12, 25.53], [1.0, 2.09, 25.82], [1.0, 10.57, 25.97], [3.0, 3.43, 26.24], [1.0, 6.76, 27.03], [3.0, 5.58, 27.23], [1.0, 0.47, 27.59], [3.0, 8.94, 27.96], [1.0, 11.81, 28.0], [3.0, 0.41, 28.78], [1.0, 3.28, 28.82], [3.0, 11.75, 29.19], [1.0, 6.64, 29.55], [3.0, 5.49, 29.78], [1.0, 8.77, 30.64], [3.0, 1.67, 30.75], [3.0, 10.2, 30.94], [1.03, 13.03, 31.15], [2.99, 3.93, 31.66], [1.06, 2.21, 32.19], [3.0, 7.08, 32.47], [0.98, 10.26, 32.56], [0.98, 4.41, 32.81], [3.0, 11.08, 33.15], [1.04, 0.67, 33.93], [3.0, 13.3, 33.84], [2.99, 2.89, 35.31], [0.99, 5.71, 34.8], [2.99, 6.26, 35.42], [5.0, 4.63, 7.52], [7.0, 5.04, 8.27], [5.0, 7.68, 8.38], [5.0, 11.1, 9.23], [7.0, 9.98, 9.09], [5.01, 13.33, 9.93], [7.01, 6.24, 10.37], [7.01, 0.43, 10.49], [5.0, 3.6, 10.56], [7.0, 8.52, 10.98], [5.0, 6.72, 11.56], [7.0, 11.48, 11.88], [5.0, 0.46, 12.14], [5.0, 9.0, 12.29], [7.01, 1.89, 12.39], [5.0, 5.16, 13.31], [7.01, 3.98, 13.51], [5.0, 12.69, 13.86], [7.01, 7.34, 14.23], [5.0, 10.21, 14.27], [7.01, 12.63, 15.06], [5.0, 1.68, 15.1], [7.01, 10.15, 15.47], [5.0, 5.04, 15.82], [7.01, 3.86, 16.02], [5.0, 7.19, 16.81], [7.01, 0.05, 17.08], [7.01, 8.53, 17.23], [5.0, 11.32, 17.53], [7.01, 2.3, 17.83], [5.0, 0.62, 18.36], [7.01, 5.42, 18.66], [5.0, 8.2, 18.96], [5.0, 2.87, 19.11], [7.01, 9.54, 19.38], [5.0, 12.87, 20.17], [7.01, 11.69, 20.37], [5.0, 6.58, 20.73], [7.01, 1.23, 21.09], [5.0, 4.1, 21.14], [7.01, 6.52, 21.92], [5.0, 9.39, 21.96], [7.01, 4.04, 22.33], [5.0, 12.75, 22.68], [7.01, 11.57, 22.88], [5.0, 1.08, 23.68], [7.01, 7.76, 23.94], [7.01, 2.42, 24.09], [5.0, 5.21, 24.39], [7.01, 10.0, 24.7], [5.0, 8.33, 25.22], [7.01, 13.12, 25.53], [5.0, 2.09, 25.82], [5.0, 10.57, 25.97], [7.01, 3.43, 26.24], [5.0, 6.76, 27.03], [7.01, 5.58, 27.23], [5.0, 0.47, 27.59], [7.01, 8.94, 27.96], [5.0, 11.81, 28.0], [7.01, 0.41, 28.78], [5.0, 3.28, 28.82], [7.01, 11.75, 29.19], [5.0, 6.64, 29.55], [7.0, 5.46, 29.74], [5.0, 8.77, 30.64], [7.01, 1.63, 30.78], [7.0, 10.17, 30.94], [4.98, 13.03, 31.15], [6.99, 3.83, 31.65], [4.89, 2.21, 32.21], [7.0, 6.99, 32.35], [5.02, 10.26, 32.56], [5.0, 4.41, 32.8], [7.0, 11.2, 33.14], [4.95, 0.67, 33.94], [7.0, 13.66, 33.55], [6.99, 3.02, 35.14], [4.98, 5.7, 34.79], [6.99, 6.36, 35.33], [2.96, 2.69, 56.45], [0.96, 7.95, 54.95], [0.97, 4.34, 54.95], [4.95, 7.95, 54.95], [4.96, 4.34, 54.95], [2.96, 6.15, 53.24], [0.95, 2.69, 53.32], [6.97, 6.15, 53.32], [4.98, 2.69, 53.31], [0.95, 4.32, 51.66], [0.95, 7.97, 51.66], [4.98, 4.32, 51.66], [4.98, 7.97, 51.66], [2.97, 2.69, 49.81], [6.97, 2.69, 49.81], [0.96, 7.97, 47.93], [0.96, 4.32, 47.93], [4.97, 7.97, 47.93], [4.97, 4.32, 47.93], [2.97, 6.14, 46.29], [0.96, 2.69, 46.29], [6.97, 6.14, 46.29], [4.97, 2.69, 46.29], [0.96, 4.32, 44.64], [0.96, 7.97, 44.64], [4.97, 4.32, 44.64], [4.97, 7.97, 44.64], [2.97, 2.69, 42.77], [6.97, 2.69, 42.77], [0.98, 7.95, 40.94], [0.95, 4.32, 40.75], [4.95, 7.95, 40.95], [5.0, 4.32, 40.76], [2.97, 6.13, 39.12], [0.93, 2.66, 39.14], [6.98, 6.22, 39.12], [5.0, 2.66, 39.14], [0.93, 4.23, 37.4], [1.06, 8.03, 37.71], [5.04, 4.22, 37.41], [4.88, 8.02, 37.71], [6.96, 12.86, 36.22], [2.96, 9.6, 56.45], [0.96, 1.04, 54.95], [0.97, 11.25, 54.95], [4.95, 1.04, 54.95], [4.96, 11.25, 54.95], [2.96, 13.06, 53.24], [0.95, 9.6, 53.32], [6.97, 13.06, 53.32], [4.98, 9.6, 53.31], [0.95, 11.23, 51.66], [0.95, 1.06, 51.66], [4.98, 11.23, 51.66], [4.98, 1.06, 51.66], [2.97, 9.6, 49.81], [6.97, 9.6, 49.81], [0.96, 1.06, 47.93], [0.96, 11.23, 47.93], [4.97, 1.06, 47.93], [4.97, 11.23, 47.93], [2.97, 13.05, 46.29], [0.96, 9.6, 46.29], [6.97, 13.05, 46.29], [4.97, 9.6, 46.29], [0.96, 11.23, 44.64], [0.96, 1.06, 44.64], [4.97, 11.23, 44.64], [4.97, 1.06, 44.64], [2.97, 9.6, 42.77], [6.97, 9.6, 42.77], [0.99, 1.07, 40.85], [1.0, 11.25, 41.02], [4.93, 1.07, 40.86], [4.92, 11.25, 41.02], [2.96, 13.04, 39.27], [0.99, 9.62, 39.35], [6.96, 13.0, 39.63], [4.94, 9.62, 39.35], [0.95, 11.26, 37.69], [0.95, 1.06, 37.42], [4.97, 11.26, 37.69], [4.97, 1.05, 37.43], [6.97, 9.35, 36.06]], "largest_force_eV_per_A": 0.02}, "notes_on_the_results": {"warnings": ["K₂PdCl₄'s bare levels, and so the dipole, are those of its partly filled plane, and may be far from a real surface's. So may the line-up, where the crystals hardly bond.", "The joined cell has rearranged, moving an atom of K in K₂PdCl₄ by 3.7 Å, and another search could end elsewhere."]}, "run_times": ["structure search with the learned potential PET-MAD and D3 (244 atoms): 781 s on 16 vCPUs (AMD EPYC).", "r²SCAN+rVV10 potentials and edges of a bulk crystal in our DFT code, 2 runs (7 to 20 atoms): 6 to 8 s each on 16 vCPUs (AMD EPYC, Intel Xeon).", "HSE06 band edges of a bulk crystal in our DFT code (20 atoms): 9 s on 60 vCPUs (AMD EPYC).", "HSE06 band edges of a bulk crystal in our DFT code (7 atoms): 6 s on 16 vCPUs (AMD EPYC).", "r²SCAN+rVV10 relaxation of a slab in our DFT code, 7 runs (84 to 244 atoms): 61 to 4,623 s each on 16 vCPUs (Intel Xeon).", "r²SCAN+rVV10 single point of a slab in our DFT code, 3 runs (244 atoms): 395 to 684 s each on 60 vCPUs (Intel Xeon).", "r²SCAN+rVV10 single point of a slab in our DFT code, 4 runs (84 to 160 atoms): 114 to 492 s each on 16 vCPUs (Intel Xeon)."]}